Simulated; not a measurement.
{"series": "Diffusion of Ti along the (10-11)[1-210] symmetric tilt boundary of metals", "what_changes": "the host", "about": "These values are gathered from the members' own records, and the series may have further members that aren't given here. A pair of members is compared in the methods that have both. The methods disagree on it if two put it in opposite orders, each by more than any stated margin, and it's otherwise too close to tell if one is within that margin. Signs are counted likewise. A percentage is null where the mean size is within the margin. Agreement between methods doesn't show that they're right.", "quantities": [{"quantity": "activation energy in the easiest direction, in eV", "methods_and_checks": [{"for": ["Co (hcp)"], "about": "Each activation energy counts from the lowest state in its own cell, so a boundary that binds the mover can have a higher one than the crystal and still carry more. H, B, C, N and O were made to travel only as interstitials. This sort missed its lab check, of activation energies in metals. Differences between guests in one metal were off by 0.41 eV, or 148% of their measured size. Differences between metals' self-diffusion were off by 0.50 eV, or 54% of their measured size. Most guests' measurements are of the triple product, which includes segregation, and were compared with the route's top over the guest in the perfect crystal. The median of three of our higher-energy boundaries stood for a polycrystal. Each was taken in its easiest direction, though a real polycrystal needs the harder ones too."}, {"for": ["Ru (hcp)"], "about": "r²SCAN forms and saddles in the DFT code, from a learned potential's search, with the other methods as single points on those structures, scaled to their own lattices. They're at 0 K, with one defect in a small periodic cell. Each activation energy counts from the lowest state in its own cell, so a boundary that binds the mover can have a higher one than the crystal and still carry more. H, B, C, N and O were made to travel only as interstitials. This sort missed its lab check, of activation energies in metals. Differences between guests in one metal were off by 0.41 eV, or 148% of their measured size. Differences between metals' self-diffusion were off by 0.50 eV, or 54% of their measured size. Most guests' measurements are of the triple product, which includes segregation, and were compared with the route's top over the guest in the perfect crystal. The median of three of our higher-energy boundaries stood for a polycrystal. Each was taken in its easiest direction, though a real polycrystal needs the harder ones too."}], "members": [{"member": "Co (hcp)"}, {"member": "Ru (hcp)", "r²SCAN": 3.74, "PBEsol": 3.96, "RPBE": 3.5}]}, {"quantity": "segregation energy of the lowest state, in eV (negative where it's bound)", "methods_and_checks": [{"for": ["Co (hcp)"], "about": "Each activation energy counts from the lowest state in its own cell, so a boundary that binds the mover can have a higher one than the crystal and still carry more. H, B, C, N and O were made to travel only as interstitials. This sort missed its lab check, of activation energies in metals. Differences between guests in one metal were off by 0.41 eV, or 148% of their measured size. Differences between metals' self-diffusion were off by 0.50 eV, or 54% of their measured size. Most guests' measurements are of the triple product, which includes segregation, and were compared with the route's top over the guest in the perfect crystal. The median of three of our higher-energy boundaries stood for a polycrystal. Each was taken in its easiest direction, though a real polycrystal needs the harder ones too."}, {"for": ["Ru (hcp)"], "about": "r²SCAN forms and saddles in the DFT code, from a learned potential's search, with the other methods as single points on those structures, scaled to their own lattices. They're at 0 K, with one defect in a small periodic cell. Each activation energy counts from the lowest state in its own cell, so a boundary that binds the mover can have a higher one than the crystal and still carry more. H, B, C, N and O were made to travel only as interstitials. This sort missed its lab check, of activation energies in metals. Differences between guests in one metal were off by 0.41 eV, or 148% of their measured size. Differences between metals' self-diffusion were off by 0.50 eV, or 54% of their measured size. Most guests' measurements are of the triple product, which includes segregation, and were compared with the route's top over the guest in the perfect crystal. The median of three of our higher-energy boundaries stood for a polycrystal. Each was taken in its easiest direction, though a real polycrystal needs the harder ones too."}], "members": [{"member": "Co (hcp)"}, {"member": "Ru (hcp)", "r²SCAN": -0.25, "PBEsol": -0.27, "RPBE": -0.25}]}, {"quantity": "activation energy in the easiest direction less the perfect crystal's, in eV", "methods_and_checks": [{"for": ["Co (hcp)"], "about": "Each activation energy counts from the lowest state in its own cell, so a boundary that binds the mover can have a higher one than the crystal and still carry more. H, B, C, N and O were made to travel only as interstitials. This sort missed its lab check, of activation energies in metals. Differences between guests in one metal were off by 0.41 eV, or 148% of their measured size. Differences between metals' self-diffusion were off by 0.50 eV, or 54% of their measured size. Most guests' measurements are of the triple product, which includes segregation, and were compared with the route's top over the guest in the perfect crystal. The median of three of our higher-energy boundaries stood for a polycrystal. Each was taken in its easiest direction, though a real polycrystal needs the harder ones too."}, {"for": ["Ru (hcp)"], "about": "r²SCAN forms and saddles in the DFT code, from a learned potential's search, with the other methods as single points on those structures, scaled to their own lattices. They're at 0 K, with one defect in a small periodic cell. Each activation energy counts from the lowest state in its own cell, so a boundary that binds the mover can have a higher one than the crystal and still carry more. H, B, C, N and O were made to travel only as interstitials. This sort missed its lab check, of activation energies in metals. Differences between guests in one metal were off by 0.41 eV, or 148% of their measured size. Differences between metals' self-diffusion were off by 0.50 eV, or 54% of their measured size. Most guests' measurements are of the triple product, which includes segregation, and were compared with the route's top over the guest in the perfect crystal. The median of three of our higher-energy boundaries stood for a polycrystal. Each was taken in its easiest direction, though a real polycrystal needs the harder ones too."}], "members": [{"member": "Co (hcp)"}, {"member": "Ru (hcp)", "r²SCAN": -1.32, "PBEsol": -1.37, "RPBE": -1.23}]}, {"quantity": "activation energy of that mover's dilute flux in the easiest direction less the perfect crystal's, in eV (with the segregation energy counted)", "methods_and_checks": [{"for": ["Co (hcp)"], "about": "Each activation energy counts from the lowest state in its own cell, so a boundary that binds the mover can have a higher one than the crystal and still carry more. H, B, C, N and O were made to travel only as interstitials. This sort missed its lab check, of activation energies in metals. Differences between guests in one metal were off by 0.41 eV, or 148% of their measured size. Differences between metals' self-diffusion were off by 0.50 eV, or 54% of their measured size. Most guests' measurements are of the triple product, which includes segregation, and were compared with the route's top over the guest in the perfect crystal. The median of three of our higher-energy boundaries stood for a polycrystal. Each was taken in its easiest direction, though a real polycrystal needs the harder ones too."}, {"for": ["Ru (hcp)"], "about": "r²SCAN forms and saddles in the DFT code, from a learned potential's search, with the other methods as single points on those structures, scaled to their own lattices. They're at 0 K, with one defect in a small periodic cell. Each activation energy counts from the lowest state in its own cell, so a boundary that binds the mover can have a higher one than the crystal and still carry more. H, B, C, N and O were made to travel only as interstitials. This sort missed its lab check, of activation energies in metals. Differences between guests in one metal were off by 0.41 eV, or 148% of their measured size. Differences between metals' self-diffusion were off by 0.50 eV, or 54% of their measured size. Most guests' measurements are of the triple product, which includes segregation, and were compared with the route's top over the guest in the perfect crystal. The median of three of our higher-energy boundaries stood for a polycrystal. Each was taken in its easiest direction, though a real polycrystal needs the harder ones too."}], "members": [{"member": "Co (hcp)"}, {"member": "Ru (hcp)", "r²SCAN": -1.57, "PBEsol": -1.64, "RPBE": -1.48}]}]}